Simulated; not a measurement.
{"film": "amorphous In–Ga–Zn oxide (In:Ga:Zn = 1:2:1)", "defect": "an oxygen vacancy", "series": "Oxygen vacancies in amorphous In–Ga–Zn oxide (In:Ga:Zn = 1:2:1), from site to site", "method": "Plane-wave PAW DFT in our DFT code, at the one k-point (¼, ¼, ¼) and at the film's own fixed lattice. r²SCAN found the structures, with the middle of a smooth cutoff at 330 eV in the searches and then at 540 eV. HSE06, DD-PBE0 and HISS are single points at those structures, at 510 eV. DD-PBE0 has 1/ε∞ = 0.287 of exact exchange, by the film's calculated ε∞, and HISS is a double range-separated hybrid. An even number of electrons was relaxed without spin, and then tested for a lower magnetic state in r²SCAN, but in the hybrids only at saddles with a narrow gap. \"HSE06, relaxed\" is no single point, but has each structure converged again in HSE06. At each charge DFT relaxed starting structures about the site, and for a full shell that stayed there a learned potential proposed more. The lowest form at the site was taken, which needn't be the lowest in the cell. Where hops were searched, it then settled, step by step, into any lower minimum that it reaches with its electrons kept, either over less than 0.2 eV or, if that minimum is no hop away, by a way no higher than its lowest hop. Values are for the settled form unless they say otherwise. A vacancy lies at that O site of the perfect film which is left over when all O are matched to those by the least movement, so it can move while trapped electrons stay on some of the same metals. An ionised one often settles at another site, and its main level then includes that move. Annealing, which wasn't done, would let an ionised one find lower sites and the glass close up further about it, and so raise its levels. A hop moves an O or H by over 1.5 Å to another site, or changes what an H is bonded to. It keeps any trapped electrons at every minimum and saddle on its way, and in r²SCAN has a barrier back of at least 0.15 eV. Its barrier is r²SCAN's highest saddle over the start, with no zero-point energy or correction for images. Where it has several, those within 0.1 eV of that one were tested too, and some lower ones, as where its prefactor is large. Its rate adds the waiting time over any of them that lengthens the wait by a quarter or more in some method. An untested one may still be the slowest. A rate is along that one way, and counts no time in any minimum but the start. A hop's end may fall further. A single hop may be undone, so these aren't the activation energies of diffusion. Climbing-image nudged elastic bands (NEBs) ran towards the likeliest neighbouring minima. A saddle was sought at each hump, and any that converged was relaxed down both sides, until saddles, or NEBs with no hump, joined the two ends, or a few rounds had run. The lowest hops found are given, with each sort of end in turn. Rates are from harmonic transition-state theory with quantum modes and no thermal expansion, times Skodje and Truhlar's tunnelling factor for a parabolic barrier. A prefactor is one saddle's rate divided by exp(−barrier/kT), so it includes the zero-point energy, which the barrier leaves out. Every method's rate has r²SCAN's prefactor, in which any other mode within 15 cm⁻¹ of zero counts as 15. The modes are the whole cell's, at the lower cutoff. Structures and charges are r²SCAN's. In, Ga and Zn count as bonded to O within 2.65, 2.35 and 2.5 Å, and to H within 2.45, 2.2 and 2.25. A bond to O is broken or made if it passes that by 0.15 Å on both sides. Coordinates are in Å from the O, the vacant site, the H or the middle of two H.", "film's_making": "The film is modelled by 8 cubic, periodic and stoichiometric cells of 171 atoms, with no surface and no hydrogen of their own. A learned potential cooled each from a melt, at 10 K/ps from 1,900 to 700 K, at no pressure. r²SCAN relaxed the cells to zero pressure, though a cube keeps a shear stress of about 1 GPa, and aged them: it put a vacancy (neutral, and +2) or a proton at each O, or a hydride beside each metal atom, relaxed, undid that and relaxed again, and kept any form that was over 0.04 eV lower with no O–O or metal–metal bond. A wider search can still find lower ones. A sputtered or ALD film isn't made so, and its structure may differ.", "known_errors": "At 34 sites r²SCAN's search was repeated with twice the effort and another seed. Of their 50 lowest barriers, 37 stayed within 0.05 eV. The rest moved by a median of 24%, and three several-fold, mostly as the defect began in another form. At the full cutoff and with opposite finite differences, 12 hops' r²SCAN prefactors moved by 0.08 of a decade (root mean square; 20%), but the harmonic approximation itself wasn't tested. Converged again in cells eight times as large, in r²SCAN at the lower cutoff, 61 barriers moved by 0.10 eV (root mean square; 12% of their mean), and most where the defect rearranges the film widely. Nine more had saddles whose filled level lay over r²SCAN's conduction edge or within 0.3 eV of it, and at least four of those ionised. Even with their electrons kept at the defect, the nine fell by 25% on average (17% in HSE06 at those structures), and two by over 75%. At the same structures, 31 r²SCAN barriers differed in VASP by 0.05 eV (root mean square; 6%). Against the RPA at the same structures, 36 barriers of defects with H were on average 12% lower in r²SCAN, and 7 to 8% in HSE06 and DD-PBE0, while HISS's scattered by 12%. For 24 of bare vacancies, the root mean square difference was 5% in HSE06 and DD-PBE0, 10% in r²SCAN and 14% in HISS. ", "lab_check": "We found no measured barrier or rate that is known to be this defect's, so these values are unchecked. Models of films' anneals and transistors' drift that were built on like calculations have missed their tests against measurements.", "cell": {"atoms": "In18 Ga36 Zn18 O99", "side_Å": 12.93, "film's_density_g/cm³": 5.66}, "site": "cell 8, site 113 (Ga2Zn), an O that was chosen at random, apart from its cell's others, but its defect then led to a lower form of the cell, in which it needn't be a typical one", "charges": [{"charge": "+2", "start": {"vacant_O_site_in_the_perfect_film": {"its_metals_(and_how_many_O_each_has)": "Ga at 1.83 Å (4 O), Zn at 1.90 Å (4 O), Ga at 1.98 Å (5 O)", "Bader_charge_e": -1.31, "electron's_potential_energy_over_the_mean_at_O_eV": -0.03}}, "search": "11 relaxations at neighbouring places, 36 NEBs and 42 saddles", "hops": [{"hop": "the vacancy moves", "saddles_on_the_way": 2, "film's_change": {"furthest_move": "O by 1.93 Å", "move_over_0.5_Å": "2 O, 1 Ga and 1 Zn", "bonds_broken": "2 Ga–O and 2 Zn–O", "bonds_made": "1 In–O, 2 Ga–O and 2 Zn–O"}, "saddle": {"its_unstable_mode_moves_most": "Ga", "moving_O's_metals": "Ga at 1.79 Å (4 O), Zn at 1.81 Å (3 O)", "atoms_within_3.5_Å_of_the_moving_O_xyz": "O 0.00 0.00 0.00; Ga 1.15 0.33 1.34; Zn -0.60 -1.61 -0.57; O -2.58 -0.93 -0.04; O 0.60 1.99 2.07; O 2.78 0.83 0.58; Ga 0.04 1.82 -2.52; O 1.46 2.37 -1.56; O -1.72 1.82 -2.08; O 1.65 -0.82 2.69; O 2.55 -2.05 0.42; Zn -1.34 2.60 1.64; Ga -2.87 -0.42 1.73; Ga 3.30 -0.59 -0.50; In -3.17 1.04 -0.89; O -2.93 1.43 1.25", "imaginary_wavenumber_cm⁻¹": 68}, "end": {"metals_about_the_emptied_site": "Ga2Zn2"}, "end_over_the_start_eV": {"r²SCAN": -0.86, "HSE06": -0.76, "DD-PBE0": -0.71, "HISS": -0.59, "HSE06, relaxed": -0.76}, "barrier_eV": {"r²SCAN": 0.39, "HSE06": 0.43, "DD-PBE0": 0.46, "HISS": 0.53, "HSE06, relaxed": 0.43}, "barrier's_range_across_methods": {"eV": 0.15, "percent_of_their_mean": 33}, "zero-point_change_eV": -0.04, "rates": {"100 °C": {"prefactor_THz": 27.0, "log10_of_the_rate_per_second": {"r²SCAN": 8.2, "HSE06": 7.6, "DD-PBE0": 7.2, "HISS": 6.2, "HSE06, relaxed": 7.6}, "range_in_decades": 2.0}, "250 °C": {"prefactor_THz": 24.0, "log10_of_the_rate_per_second": {"r²SCAN": 9.6, "HSE06": 9.2, "DD-PBE0": 8.9, "HISS": 8.2, "HSE06, relaxed": 9.2}, "range_in_decades": 1.4}, "400 °C": {"prefactor_THz": 22.0, "log10_of_the_rate_per_second": {"r²SCAN": 10.5, "HSE06": 10.1, "DD-PBE0": 9.9, "HISS": 9.4, "HSE06, relaxed": 10.1}, "range_in_decades": 1.1}}}, {"hop": "the vacancy moves", "saddles_on_the_way": 2, "film's_change": {"furthest_move": "O by 2.34 Å", "move_over_0.5_Å": "6 O, 2 Ga and 1 Zn", "bonds_broken": "1 In–O, 4 Ga–O and 1 Zn–O", "bonds_made": "2 Ga–O and 2 Zn–O"}, "saddle": {"its_unstable_mode_moves_most": "O", "moving_O's_metals": "Ga at 1.81 Å (4 O), Ga at 1.83 Å (4 O)", "atoms_within_3.5_Å_of_the_moving_O_xyz": "O 0.00 0.00 0.00; Ga 1.12 -1.24 -0.68; Ga -0.95 -0.41 1.50; O -1.26 1.31 2.11; O 0.75 -2.77 0.34; O 2.89 -0.48 -0.52; O 0.13 -1.37 2.63; O -0.75 2.09 -2.01; O 0.79 -1.80 -2.38; Ga 0.15 2.50 1.91; O -2.57 -1.30 1.29; In 2.85 0.51 1.33; Ga -1.93 0.89 -2.57", "imaginary_wavenumber_cm⁻¹": 96}, "end": {"metals_about_the_emptied_site": "InGa2"}, "end_over_the_start_eV": {"r²SCAN": -0.74, "HSE06": -0.68, "DD-PBE0": -0.63, "HISS": -0.61, "HSE06, relaxed": -0.69}, "barrier_eV": {"r²SCAN": 0.57, "HSE06": 0.61, "DD-PBE0": 0.63, "HISS": 0.63, "HSE06, relaxed": 0.61}, "barrier's_range_across_methods": {"eV": 0.07, "percent_of_their_mean": 11}, "zero-point_change_eV": -0.02, "rates": {"100 °C": {"prefactor_THz": 34.0, "log10_of_the_rate_per_second": {"r²SCAN": 5.9, "HSE06": 5.3, "DD-PBE0": 5.0, "HISS": 5.0, "HSE06, relaxed": 5.4}, "range_in_decades": 0.9}, "250 °C": {"prefactor_THz": 36.0, "log10_of_the_rate_per_second": {"r²SCAN": 8.1, "HSE06": 7.7, "DD-PBE0": 7.5, "HISS": 7.4, "HSE06, relaxed": 7.7}, "range_in_decades": 0.7}, "400 °C": {"prefactor_THz": 37.0, "log10_of_the_rate_per_second": {"r²SCAN": 9.3, "HSE06": 9.0, "DD-PBE0": 8.8, "HISS": 8.8, "HSE06, relaxed": 9.0}, "range_in_decades": 0.5}}}, {"hop": "the vacancy moves", "saddles_on_the_way": 3, "film's_change": {"furthest_move": "O by 1.97 Å", "move_over_0.5_Å": "3 O, 3 Ga and 2 Zn", "bonds_broken": "2 Ga–O and 2 Zn–O", "bonds_made": "2 Ga–O and 4 Zn–O"}, "saddle": {"its_unstable_mode_moves_most": "O", "moving_O's_metals": "Ga at 1.79 Å (4 O), Zn at 1.94 Å (4 O)", "atoms_within_3.5_Å_of_the_moving_O_xyz": "O 0.00 0.00 0.00; Ga 0.95 0.19 1.50; Zn -0.01 0.51 -1.87; Ga 2.04 -1.52 -0.97; Ga -2.02 1.98 -0.39; O 0.44 -1.34 2.50; O -1.72 1.29 -1.99; O 1.58 -0.35 -2.46; O 1.22 2.18 -1.70; O 0.39 1.51 2.70; O -0.10 -3.29 0.31; O 2.77 0.80 1.65; O 2.36 -2.27 0.68; O -0.90 3.23 0.24", "imaginary_wavenumber_cm⁻¹": 204}, "end": {"metals_about_the_emptied_site": "Ga2Zn"}, "end_over_the_start_eV": {"r²SCAN": -0.23, "HSE06": -0.09, "DD-PBE0": 0.02, "HISS": 0.28, "HSE06, relaxed": -0.09}, "barrier_eV": {"r²SCAN": 1.09, "HSE06": 1.22, "DD-PBE0": 1.29, "HISS": 1.46, "HSE06, relaxed": 1.21}, "barrier's_range_across_methods": {"eV": 0.37, "percent_of_their_mean": 30}, "zero-point_change_eV": -0.07, "rates": {"100 °C": {"prefactor_THz": 82.0, "log10_of_the_rate_per_second": {"r²SCAN": -0.8, "HSE06": -2.5, "DD-PBE0": -3.5, "HISS": -5.8, "HSE06, relaxed": -2.5}, "range_in_decades": 5.0}, "250 °C": {"prefactor_THz": 63.0, "log10_of_the_rate_per_second": {"r²SCAN": 3.3, "HSE06": 2.1, "DD-PBE0": 1.4, "HISS": -0.3, "HSE06, relaxed": 2.1}, "range_in_decades": 3.6}, "400 °C": {"prefactor_THz": 57.0, "log10_of_the_rate_per_second": {"r²SCAN": 5.6, "HSE06": 4.6, "DD-PBE0": 4.1, "HISS": 2.8, "HSE06, relaxed": 4.7}, "range_in_decades": 2.8}}}]}, {"charge": "0", "start": {"vacant_O_site_in_the_perfect_film": {"its_metals_(and_how_many_O_each_has)": "Ga at 1.83 Å (4 O), Zn at 1.90 Å (4 O), Ga at 1.98 Å (5 O)", "Bader_charge_e": -1.31, "electron's_potential_energy_over_the_mean_at_O_eV": -0.03}, "trapped_electrons": {"of_the_highest_filled_level": "Ga with 3 O has 24% (and gains 0.75 e), Zn with 3 O has 20% (and gains 0.41 e)", "closest_of_those_metals": "Ga–Zn at 2.49 Å, against 3.17 in the perfect film"}}, "search": "12 relaxations at neighbouring places, 14 NEBs and 13 saddles", "ionising": "It can give electrons to the conduction band. In r²SCAN the lowest such way found has its top 0.91 eV over the start. That is only an upper bound, and has no rate, since the band lies well over its true edge at this k-point. That way is lower than any hop that was found at this charge, so in r²SCAN it would probably ionise first.", "hops": [{"hop": "the vacancy moves", "saddles_on_the_way": 1, "film's_change": {"furthest_move": "O by 1.84 Å", "move_over_0.5_Å": "1 O, 1 Ga and 1 Zn", "bonds_broken": "1 In–O and 1 Zn–O", "bonds_made": "2 Zn–O"}, "saddle": {"its_unstable_mode_moves_most": "O", "moving_O's_metals": "Ga at 1.81 Å (3 O), Zn at 1.99 Å (4 O), Zn at 2.18 Å (4 O), In at 2.57 Å (5 O)", "atoms_within_3.5_Å_of_the_moving_O_xyz": "O 0.00 0.00 0.00; Ga -0.12 1.23 1.32; Zn 1.85 -0.15 -0.73; Zn -1.01 -1.32 1.42; In -0.10 1.12 -2.31; O 2.62 -1.08 0.84; O 0.99 2.66 1.19; O -1.27 -0.61 -2.74; O -1.75 2.12 1.43; O -2.49 -1.89 0.02; O 3.10 1.46 -0.54", "imaginary_wavenumber_cm⁻¹": 261}, "end": {"trapped_electrons": {"of_the_highest_filled_level": "In with 4 O has 21% (and gains 0.75 e), Ga with 3 O has 13% (and gains 0.45 e)", "closest_of_those_metals": "In–Ga at 2.70 Å, against 3.60 in the perfect film"}, "metals_about_the_emptied_site": "InGaZn"}, "end_over_the_start_eV": {"r²SCAN": 0.63, "HSE06": 0.6, "DD-PBE0": 0.61, "HISS": 0.64, "HSE06, relaxed": 0.6}, "barrier_eV": {"r²SCAN": 1.59, "HSE06": 1.86, "DD-PBE0": 1.98, "HISS": 2.25, "HSE06, relaxed": 1.87}, "barrier's_range_across_methods": {"eV": 0.66, "percent_of_their_mean": 34}, "zero-point_change_eV": -0.08, "rates": {"100 °C": {"prefactor_THz": 310.0, "log10_of_the_rate_per_second": {"r²SCAN": -7.0, "HSE06": -10.6, "DD-PBE0": -12.2, "HISS": -15.9, "HSE06, relaxed": -10.8}, "range_in_decades": 8.9}, "250 °C": {"prefactor_THz": 240.0, "log10_of_the_rate_per_second": {"r²SCAN": -1.0, "HSE06": -3.5, "DD-PBE0": -4.7, "HISS": -7.3, "HSE06, relaxed": -3.6}, "range_in_decades": 6.3}, "400 °C": {"prefactor_THz": 220.0, "log10_of_the_rate_per_second": {"r²SCAN": 2.4, "HSE06": 0.4, "DD-PBE0": -0.5, "HISS": -2.5, "HSE06, relaxed": 0.3}, "range_in_decades": 4.9}}, "notes": ["At the saddle, in HSE06, DD-PBE0 and HISS, two electrons are unpaired, though the structure was found without spin."]}]}], "note_on_the_runs": "A run of rough relaxations has up to four, with the time of all and the steps of the longest.", "run_times": ["rough r²SCAN relaxations of a search, in our DFT code, 21 runs (170 atoms): 171 to 548 s each on 8 vCPUs (AMD EPYC).", "rough r²SCAN bands, with their saddles and descents, in our DFT code, 207 runs (170 atoms): 69 to 2,394 s each on 8 vCPUs (AMD EPYC).", "r²SCAN saddle search and single point, in our DFT code, 5 runs (170 atoms): 199 to 420 s each on 8 vCPUs (AMD EPYC).", "single points in HSE06, DD-PBE0, HISS, with the search for lower states, in our DFT code, 8 runs (170 atoms): 36 to 215 s each on one H200.", "HSE06 saddle search and single point, in our DFT code, 4 runs (170 atoms): 25 to 31 s each on one H200.", "r²SCAN relaxation and single point, in our DFT code, 4 runs (170 atoms): 142 to 166 s each on 8 vCPUs (AMD EPYC).", "HSE06 relaxation and single point, in our DFT code, 4 runs (170 atoms): 20 to 26 s each on one H200.", "the whole cell's rough r²SCAN force constants, by finite differences, in our DFT code, 6 runs (170 atoms): 154 to 195 s each on one H200.", "the whole cell's rough r²SCAN force constants, by finite differences, in our DFT code (170 atoms): 194 s on one H100.", "single points in r²SCAN, HSE06, DD-PBE0, HISS, with the search for lower states, in our DFT code, 2 runs (170 atoms): 40 to 41 s each on one H100."]}